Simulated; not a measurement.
{"material": "F-43m ScPtSb(100) on P-3m1 CaMg₂Sb₂(10-11)", "family": "junctions of semiconductors and insulators", "design": {"substrate": "CaMg2Sb2", "film": "ScPtSb", "fit": 1}, "method": "One abrupt interface between two stoichiometric slabs in vacuum, at 0 K, with the film strained to the substrate. Indices are on the axes of each space group's standard setting. Each crystal was relaxed beforehand in r²SCAN+rVV10 in VASP. The learned potential PET-MAD ranked its faces and endings, and with D3 chose the arrangement, and but for magnetic metals and some other magnets set the film's thinning and inner displacements and each slab's far face, which DFT holds as they are. r²SCAN+rVV10 in our DFT code (PAW, 480 eV, dipole correction) relaxed up to 6 Å on each side of the interface, and the same atoms of each slab alone, for up to three pairs of endings. The values are those of the pair with the highest work of separation less the cost of its two cuts, which is the potential's less what the bare slabs gain in DFT. Band edges are those of the unstrained bulk crystals in HSE06, plus any spin–orbit shift from r²SCAN in VASP, lined up by the atoms' potentials in each slab's middle, and followed to the interface along any field there.", "check_against_measurements": {"summary": "The valence offsets were compared with published measurements on 103 pairs, whatever face was measured, and the conduction offsets on 40, many of them derived from measured gaps. They were 0.91 and 0.93 eV off (root mean square). Half of the valence offsets were within 0.38 eV, but 19 missed by over 1 eV, and the worst by 3.9 eV. Sorted afterwards, those with a face that is said to be made neutral by a partly filled plane, or with a warning of a field, did no better than predicting no change, and those with a gap of over 6 eV were about 1.2 eV off. The work and the dipole are unchecked. About a fifth of the library was added after this comparison: most of its magnets, ordered alloys and semimetals, every crystal of over 24 atoms, and those with Pr, Nd or a noble gas.", "properties": {"valence offset": {"bar": "missed, with a mean error in a change of 0.92 eV, against a bar of 0.35 and 1.76 for predicting no change", "least_change_taken_as_resolved": "0.95 eV"}, "conduction offset": {"bar": "missed, with a mean error in a change of 0.70 eV, against a bar of 0.35 and 1.42 for predicting no change", "least_change_taken_as_resolved": "0.95 eV"}}}, "known_limit": "Our DFT code often warns that a k-mesh, which is shifted off Γ, lacks the crystal's symmetry. For 107 bulk crystals with that warning, the HSE06 gaps were within 0.1 eV of VASP's. Its effect on the slabs is untested.", "warnings": ["Nothing tests how far the two crystals would react in time, or whether this interface could be grown. Other faces, endings or oxygen contents can give very different values."], "caution": "Some of these results are doubtful; see the notes after them.", "substrate": {"formula": "CaMg2Sb2", "space_group": "P-3m1", "lattice_lengths_A": [4.652, 4.652, 7.538], "face": "(10-11)", "cells_in_the_ending": 1, "outer_planes_before_relaxing": "Mg, Sb at 0.7 Å, Ca at 1.1 Å, Sb at 1.4 Å", "on_the_relaxed_bare_face": "each element's outermost atom lies at a depth of 0.0 Å for Mg, 0.3 Å for Sb and 0.8 Å for Ca", "hse06_gap_eV": 1.17, "r2scan_rvv10_gap_without_spin_orbit_coupling_eV": 1.15, "spin_orbit_coupling_included": true, "bare_ionisation_energy_eV": 3.86, "bare_electron_affinity_eV": 2.68}, "film": {"formula": "ScPtSb", "space_group": "F-43m", "lattice_lengths_A": [6.338, 6.338, 6.338], "face": "(100)", "cells_in_the_ending": 2, "outer_planes_before_relaxing": "Pt, Sc₂Sb₂ at 1.6 Å", "on_the_relaxed_bare_face": "each element's outermost atom lies at a depth of 0.0 Å for Pt, 1.0 Å for Sb and 1.2 Å for Sc", "note": "The lattice lengths are the unstrained crystal's, and the bare levels the strained film's.", "hse06_gap_eV": 0.78, "r2scan_rvv10_gap_without_spin_orbit_coupling_eV": 0.75, "spin_orbit_coupling_included": true, "bare_ionisation_energy_eV": 3.99, "bare_electron_affinity_eV": 3.22}, "fit": "6 cells of ScPtSb(100) on 3 of CaMg₂Sb₂(10-11), with [011] along [2-1-1-3], in 119.3 Å² and 231 atoms; the film is strained by +2.4% and −3.4% in the plane and +0.7% along its normal", "values": {"valence_offset_eV": 0.71, "conduction_offset_eV": 0.31, "work_of_separation_J_per_m2": 1.17, "shortest_distance_across_A": 2.62, "interface_dipole_eV": 0.85, "alignment": "staggered (type II), with the lower conduction edge in CaMg₂Sb₂ and the higher valence edge in ScPtSb"}, "standard_errors": {}, "definitions": {"valence_offset_eV": "The film's valence edge less the substrate's.", "conduction_offset_eV": "The film's conduction edge less the substrate's.", "work_of_separation_J_per_m2": "The energy to part the interface into two relaxed slabs, with the film still strained.", "shortest_distance_across_A": "The shortest distance between an atom of the substrate and one of the film.", "interface_dipole_eV": "How far joining raises the film's levels against the substrate's, from where a common vacuum level puts them."}, "search": ["the learned potential PET-MAD, with D3's dispersion, relaxed 32 placings, and has a work of separation of 1.25 J/m² for this one", "CaMg₂Sb₂ ends, before relaxing and in one cell of its face, in Mg, Sb at 0.7 Å, Ca at 1.1 Å, Sb at 1.4 Å", "ScPtSb(100) is made neutral by a partly filled outer plane, and ends, before relaxing and in 2 cells of its face, in Pt, Sc₂Sb₂ at 1.6 Å"], "other_endings": [], "bonding": "shortest distance across 2.62 Å (Pt–Sb, the film's atom first); contacts within 1.17 times their covalent radii and 0.7 Å of both atoms' shortest: Pt–Sb 3.4 per nm² at 2.62–2.91 Å, Pt–Mg 2.5 per nm² at 2.64–3.10 Å, Sb–Mg 1.7 per nm² at 2.79–3.02 Å, Pt–Ca 1.7 per nm² at 2.99–3.21 Å, Sc–Sb 2.5 per nm² at 3.13–3.51 Å, Sc–Mg 0.8 per nm² at 3.28 Å, Sb–Ca 1.7 per nm² at 3.48–3.51 Å, Sc–Ca 0.8 per nm² at 4.03 Å", "structure": {"cell_A": [[2.326, 8.547, 0.0], [-13.955, 0.0, 0.0], [0.0, 0.0, 60.48]], "symbols": "Mg Sb Ca Sb Mg Mg Sb Ca Sb Mg Mg Sb Ca Sb Mg Mg Sb Ca Sb Mg Mg Sb Ca Sb Mg Mg Sb Ca Sb Mg Mg Sb Ca Sb Mg Mg Sb Ca Sb Mg Mg Sb Ca Sb Mg Mg Sb Ca Sb Mg Mg Sb Ca Sb Mg Mg Sb Ca Sb Mg Mg Sb Ca Sb Mg Mg Sb Ca Sb Mg Mg Sb Ca Sb Mg Mg Sb Ca Sb Mg Mg Sb Ca Sb Mg Mg Sb Ca Sb Mg Mg Sb Ca Sb Mg Mg Sb Ca Sb Mg Mg Sb Ca Sb Mg Pt Sc Sb Sc Sb Pt Pt Sc Sb Sc Sb Pt Pt Sc Sb Sc Sb Pt Pt Sc Sb Sc Sb Pt Pt Sc Sb Sc Sb Pt Pt Sc Sb Sc Sb Pt Pt Sc Sb Sc Sb Pt Pt Sc Sb Sc Sb Pt Pt Sc Sb Sc Sb Pt Pt Sc Sb Sc Sb Pt Pt Sc Sb Sc Sb Pt Pt Sc Sb Sc Sb Pt Pt Sc Sb Sc Sb Pt Pt Sc Sb Sc Sb Pt Pt Sc Sb Sc Sb Pt Pt Sc Sb Sc Sb Pt Pt Sc Sb Sc Sb Pt Pt Sc Sb Sc Sb Pt Pt Sc Sb Sc Sb Pt Pt Sc Sb Sc Sb Pt Pt Sc Sb Sc Sb Pt", "substrate_atoms": 105, "positions_from_the_learned_potential_A": [[-9.3, 2.03, 7.33], [-6.98, 3.49, 7.69], [-9.3, 5.76, 8.17], [-6.98, 7.97, 8.26], [-6.98, 0.82, 9.13], [-6.98, 3.86, 10.53], [-9.3, 5.33, 11.31], [-6.98, 7.62, 11.57], [-6.98, 1.32, 11.92], [-9.3, 2.77, 12.67], [-9.3, 5.78, 14.1], [-6.98, 7.23, 14.85], [-6.98, 0.95, 15.16], [-9.3, 3.22, 15.47], [-6.98, 4.67, 16.22], [-6.98, 7.68, 17.66], [-6.98, 0.58, 18.4], [-9.3, 2.85, 18.71], [-6.98, 5.12, 19.03], [-9.3, 6.57, 19.77], [-6.98, 1.03, 21.21], [-9.3, 2.48, 21.96], [-6.98, 4.75, 22.27], [-9.3, 7.02, 22.58], [-6.98, 8.47, 23.33], [-9.3, 2.93, 24.76], [-6.98, 4.39, 25.48], [-9.29, 6.62, 25.83], [-9.24, 0.35, 26.14], [-6.95, 1.89, 26.9], [-6.95, 4.92, 28.29], [-9.34, 6.25, 29.05], [-7.02, 8.45, 29.49], [-6.86, 2.39, 29.72], [-9.31, 3.64, 30.04], [-4.65, 2.03, 7.33], [-2.33, 3.49, 7.69], [-4.65, 5.76, 8.17], [-2.33, 7.97, 8.26], [-2.33, 0.82, 9.13], [-2.32, 3.86, 10.53], [-4.65, 5.33, 11.31], [-2.33, 7.62, 11.57], [-2.33, 1.32, 11.92], [-4.65, 2.77, 12.67], [-4.65, 5.78, 14.1], [-2.33, 7.23, 14.85], [-2.33, 0.95, 15.16], [-4.65, 3.22, 15.47], [-2.33, 4.67, 16.22], [-2.33, 7.68, 17.66], [-2.33, 0.58, 18.4], [-4.65, 2.85, 18.71], [-2.33, 5.12, 19.03], [-4.65, 6.57, 19.77], [-2.33, 1.03, 21.21], [-4.65, 2.48, 21.96], [-2.33, 4.75, 22.27], [-4.65, 7.02, 22.58], [-2.33, 8.47, 23.33], [-4.65, 2.93, 24.76], [-2.32, 4.37, 25.54], [-4.66, 6.65, 25.78], [-4.65, 0.37, 26.15], [-2.31, 1.8, 26.88], [-2.23, 4.92, 28.3], [-4.61, 6.38, 29.0], [-4.76, 0.07, 29.37], [-2.2, 2.16, 29.72], [-4.42, 3.78, 30.19], [-0.0, 2.03, 7.33], [-11.63, 3.49, 7.69], [-0.0, 5.76, 8.17], [-11.63, 7.97, 8.26], [-11.63, 0.82, 9.13], [-11.63, 3.86, 10.53], [-0.0, 5.33, 11.31], [-11.63, 7.62, 11.57], [-11.63, 1.32, 11.92], [0.0, 2.77, 12.67], [-0.0, 5.78, 14.1], [-11.63, 7.23, 14.85], [-11.63, 0.95, 15.16], [-0.0, 3.22, 15.47], [-11.63, 4.67, 16.22], [-11.63, 7.68, 17.66], [-11.63, 0.58, 18.4], [-0.0, 2.85, 18.71], [-11.63, 5.12, 19.03], [0.0, 6.57, 19.77], [-11.63, 1.03, 21.21], [0.0, 2.48, 21.96], [-11.63, 4.75, 22.27], [-0.0, 7.02, 22.58], [-11.63, 8.47, 23.33], [-0.0, 2.93, 24.76], [-11.66, 4.41, 25.43], [-0.02, 6.67, 25.81], [-0.03, 0.31, 26.12], [-11.62, 1.75, 26.5], [-11.67, 4.92, 28.22], [-0.05, 6.28, 29.42], [-11.57, 8.4, 29.43], [-11.67, 2.15, 29.18], [0.18, 3.61, 30.32], [0.1, 1.27, 53.15], [-11.72, 0.55, 51.95], [-3.63, 4.65, 52.12], [-2.04, 1.99, 51.95], [-4.7, 0.74, 52.12], [-1.45, 4.12, 50.42], [-0.29, 8.39, 50.41], [-4.74, 0.57, 48.85], [-2.03, 1.99, 48.81], [1.85, 7.68, 48.85], [-0.87, 6.26, 48.81], [0.1, 1.27, 47.25], [-4.16, 2.7, 47.25], [-11.72, 0.56, 45.66], [1.84, 7.68, 45.65], [-2.03, 1.99, 45.66], [-4.75, 0.56, 45.65], [-1.45, 4.12, 44.06], [-0.29, 8.4, 44.06], [0.68, 3.41, 42.47], [-2.03, 1.99, 42.46], [1.84, 7.68, 42.47], [-0.87, 6.26, 42.46], [0.1, 1.27, 40.87], [-4.16, 2.7, 40.87], [-11.72, 0.56, 39.28], [1.84, 7.68, 39.26], [-2.03, 1.99, 39.28], [-4.75, 0.56, 39.26], [-1.45, 4.12, 37.68], [-0.29, 8.4, 37.68], [0.68, 3.44, 36.13], [-2.06, 1.99, 36.07], [1.84, 7.7, 36.11], [-0.87, 6.27, 36.08], [0.07, 1.27, 34.55], [-4.19, 2.68, 34.44], [-0.85, 6.19, 32.8], [1.92, 7.72, 32.85], [-2.03, 2.05, 32.83], [-4.73, 0.51, 32.81], [-0.21, 8.36, 31.32], [-8.43, 4.11, 53.15], [-6.29, 3.4, 51.95], [1.8, 7.5, 52.12], [-10.56, 4.84, 51.95], [0.73, 3.58, 52.12], [-9.98, 6.97, 50.42], [-11.14, 2.69, 50.41], [0.68, 3.41, 48.85], [-10.56, 4.83, 48.81], [-9.01, 1.98, 48.85], [-11.73, 0.56, 48.81], [-8.43, 4.12, 47.25], [1.26, 5.55, 47.25], [-6.3, 3.41, 45.66], [-9.01, 1.99, 45.65], [-10.56, 4.84, 45.66], [0.68, 3.41, 45.65], [-9.98, 6.97, 44.06], [-11.14, 2.7, 44.06], [-7.85, 6.26, 42.47], [-10.56, 4.84, 42.46], [-9.01, 1.99, 42.47], [-11.73, 0.56, 42.46], [-8.43, 4.12, 40.87], [1.26, 5.55, 40.87], [-6.3, 3.41, 39.28], [-9.01, 1.99, 39.26], [-10.56, 4.84, 39.28], [0.68, 3.41, 39.26], [-9.98, 6.97, 37.68], [-11.14, 2.7, 37.68], [-7.83, 6.25, 36.12], [-10.56, 4.85, 36.08], [-9.0, 2.0, 36.13], [-11.72, 0.56, 36.11], [-8.41, 4.15, 34.52], [1.26, 5.61, 34.52], [-11.72, 0.46, 33.05], [-8.95, 1.96, 32.96], [-10.52, 4.97, 32.97], [0.65, 3.44, 33.06], [-11.15, 2.68, 31.68], [-3.0, 6.96, 53.15], [-0.87, 6.25, 51.95], [-9.06, 1.8, 52.12], [-5.14, 7.69, 51.95], [-7.8, 6.43, 52.12], [-6.88, 1.27, 50.42], [-5.71, 5.54, 50.41], [-7.84, 6.26, 48.85], [-5.13, 7.68, 48.81], [-3.58, 4.83, 48.85], [-6.3, 3.41, 48.81], [-3.0, 6.97, 47.25], [-7.27, 8.4, 47.25], [-0.87, 6.26, 45.66], [-3.58, 4.84, 45.65], [-5.13, 7.68, 45.66], [-7.85, 6.26, 45.65], [-6.88, 1.27, 44.06], [-5.72, 5.55, 44.06], [-4.75, 0.56, 42.47], [-5.14, 7.68, 42.46], [-3.58, 4.84, 42.47], [-6.3, 3.41, 42.46], [-3.0, 6.97, 40.87], [-7.27, 8.4, 40.87], [-0.87, 6.26, 39.28], [-3.58, 4.84, 39.26], [-5.13, 7.68, 39.28], [-7.85, 6.26, 39.26], [-6.88, 1.27, 37.68], [-5.72, 5.55, 37.68], [-4.74, 0.56, 36.07], [-5.1, 7.67, 36.09], [-3.58, 4.81, 36.08], [-6.28, 3.4, 36.07], [-2.97, 6.96, 34.49], [-7.25, 8.38, 34.58], [-6.36, 3.39, 32.83], [-3.55, 4.83, 32.87], [-5.09, 7.8, 32.98], [-7.86, 6.3, 32.85], [-5.71, 5.84, 31.39]], "relaxed_positions_A": [[-9.3, 2.03, 7.33], [-6.98, 3.49, 7.69], [-9.3, 5.76, 8.17], [-6.98, 7.97, 8.26], [-6.98, 0.82, 9.13], [-6.98, 3.86, 10.53], [-9.3, 5.33, 11.31], [-6.98, 7.62, 11.57], [-6.98, 1.32, 11.92], [-9.3, 2.77, 12.67], [-9.3, 5.78, 14.1], [-6.98, 7.23, 14.85], [-6.98, 0.95, 15.16], [-9.3, 3.22, 15.47], [-6.98, 4.67, 16.22], [-6.98, 7.68, 17.66], [-6.98, 0.58, 18.4], [-9.3, 2.85, 18.71], [-6.98, 5.12, 19.03], [-9.3, 6.57, 19.77], [-6.98, 1.03, 21.21], [-9.3, 2.48, 21.96], [-6.98, 4.75, 22.27], [-9.3, 7.02, 22.58], [-6.98, 8.47, 23.33], [-9.3, 2.93, 24.76], [-6.98, 4.39, 25.5], [-9.3, 6.61, 25.86], [-9.24, 0.34, 26.13], [-6.95, 1.86, 26.9], [-6.98, 4.91, 28.32], [-9.39, 6.19, 29.17], [-7.03, 8.41, 29.48], [-6.84, 2.34, 29.72], [-9.29, 3.52, 30.03], [-4.65, 2.03, 7.33], [-2.33, 3.49, 7.69], [-4.65, 5.76, 8.17], [-2.33, 7.97, 8.26], [-2.33, 0.82, 9.13], [-2.32, 3.86, 10.53], [-4.65, 5.33, 11.31], [-2.33, 7.62, 11.57], [-2.33, 1.32, 11.92], [-4.65, 2.77, 12.67], [-4.65, 5.78, 14.1], [-2.33, 7.23, 14.85], [-2.33, 0.95, 15.16], [-4.65, 3.22, 15.47], [-2.33, 4.67, 16.22], [-2.33, 7.68, 17.66], [-2.33, 0.58, 18.4], [-4.65, 2.85, 18.71], [-2.33, 5.12, 19.03], [-4.65, 6.57, 19.77], [-2.33, 1.03, 21.21], [-4.65, 2.48, 21.96], [-2.33, 4.75, 22.27], [-4.65, 7.02, 22.58], [-2.33, 8.47, 23.33], [-4.65, 2.93, 24.76], [-2.32, 4.37, 25.56], [-4.66, 6.64, 25.79], [-4.65, 0.36, 26.14], [-2.31, 1.79, 26.89], [-2.26, 4.91, 28.34], [-4.63, 6.38, 29.01], [-4.73, 0.03, 29.38], [-2.23, 2.16, 29.72], [-4.45, 3.76, 30.21], [-0.0, 2.03, 7.33], [-11.63, 3.49, 7.69], [-0.0, 5.76, 8.17], [-11.63, 7.97, 8.26], [-11.63, 0.82, 9.13], [-11.63, 3.86, 10.53], [-0.0, 5.33, 11.31], [-11.63, 7.62, 11.57], [-11.63, 1.32, 11.92], [0.0, 2.77, 12.67], [0.0, 5.78, 14.1], [-11.63, 7.23, 14.85], [-11.63, 0.95, 15.16], [0.0, 3.22, 15.47], [-11.63, 4.67, 16.22], [-11.63, 7.68, 17.66], [-11.63, 0.58, 18.4], [0.0, 2.85, 18.71], [-11.63, 5.12, 19.03], [0.0, 6.57, 19.77], [-11.63, 1.03, 21.21], [0.0, 2.48, 21.96], [-11.63, 4.75, 22.27], [0.0, 7.02, 22.58], [-11.63, 8.47, 23.33], [0.0, 2.93, 24.76], [-11.66, 4.4, 25.46], [-0.03, 6.66, 25.83], [-0.03, 0.3, 26.11], [-11.61, 1.73, 26.53], [-11.7, 4.88, 28.27], [-0.07, 6.28, 29.42], [-11.64, 8.39, 29.43], [-11.7, 2.07, 29.22], [0.14, 3.58, 30.32], [0.12, 1.3, 53.17], [-11.7, 0.59, 51.96], [-3.61, 4.68, 52.13], [-2.01, 2.03, 51.96], [-4.67, 0.77, 52.14], [-1.43, 4.15, 50.43], [-0.26, 8.43, 50.42], [-4.72, 0.6, 48.87], [-2.0, 2.02, 48.83], [1.87, 7.71, 48.87], [-0.85, 6.29, 48.83], [0.12, 1.31, 47.27], [-4.14, 2.73, 47.27], [-11.7, 0.6, 45.67], [1.87, 7.72, 45.66], [-2.01, 2.02, 45.67], [-4.72, 0.6, 45.66], [-1.43, 4.16, 44.07], [-0.27, 8.43, 44.07], [0.7, 3.44, 42.48], [-2.01, 2.02, 42.47], [1.87, 7.72, 42.48], [-0.85, 6.29, 42.47], [0.12, 1.31, 40.88], [-4.14, 2.73, 40.88], [-11.7, 0.6, 39.29], [1.87, 7.72, 39.28], [-2.01, 2.02, 39.29], [-4.72, 0.6, 39.28], [-1.43, 4.16, 37.69], [-0.27, 8.43, 37.69], [0.7, 3.46, 36.14], [-2.03, 2.02, 36.08], [1.86, 7.73, 36.12], [-0.85, 6.29, 36.08], [0.11, 1.29, 34.56], [-4.17, 2.7, 34.46], [-0.85, 6.22, 32.84], [1.96, 7.74, 32.86], [-2.01, 2.05, 32.85], [-4.75, 0.54, 32.82], [-0.22, 8.36, 31.4], [-8.41, 4.15, 53.17], [-6.27, 3.44, 51.96], [1.82, 7.53, 52.13], [-10.54, 4.87, 51.96], [0.75, 3.62, 52.14], [-9.95, 7.0, 50.43], [-11.12, 2.73, 50.42], [0.71, 3.45, 48.87], [-10.53, 4.87, 48.83], [-8.99, 2.01, 48.87], [-11.7, 0.59, 48.83], [-8.41, 4.16, 47.27], [1.29, 5.58, 47.27], [-6.27, 3.44, 45.67], [-8.99, 2.02, 45.66], [-10.54, 4.87, 45.67], [0.7, 3.45, 45.66], [-9.96, 7.0, 44.07], [-11.12, 2.73, 44.07], [-7.82, 6.29, 42.48], [-10.54, 4.87, 42.47], [-8.99, 2.02, 42.48], [-11.7, 0.6, 42.47], [-8.41, 4.16, 40.88], [1.29, 5.58, 40.88], [-6.27, 3.44, 39.29], [-8.99, 2.02, 39.28], [-10.54, 4.87, 39.29], [0.7, 3.45, 39.28], [-9.96, 7.0, 37.69], [-11.12, 2.73, 37.69], [-7.81, 6.29, 36.12], [-10.54, 4.88, 36.1], [-8.99, 2.04, 36.13], [-11.71, 0.6, 36.12], [-8.39, 4.19, 34.53], [1.3, 5.64, 34.54], [-11.69, 0.51, 33.02], [-8.92, 1.99, 32.97], [-10.49, 5.01, 32.95], [0.63, 3.49, 33.07], [-11.17, 2.73, 31.71], [-2.98, 7.0, 53.17], [-0.84, 6.28, 51.96], [-9.04, 1.83, 52.13], [-5.11, 7.72, 51.96], [-7.77, 6.47, 52.14], [-6.85, 1.3, 50.43], [-5.69, 5.58, 50.42], [-7.82, 6.3, 48.87], [-5.11, 7.72, 48.83], [-3.56, 4.86, 48.87], [-6.28, 3.44, 48.83], [-2.98, 7.0, 47.27], [-7.24, 8.43, 47.27], [-0.85, 6.29, 45.67], [-3.56, 4.87, 45.66], [-5.11, 7.72, 45.67], [-7.83, 6.29, 45.66], [-6.86, 1.31, 44.07], [-5.69, 5.58, 44.07], [-4.72, 0.6, 42.48], [-5.11, 7.72, 42.47], [-3.56, 4.87, 42.48], [-6.28, 3.45, 42.47], [-2.98, 7.0, 40.88], [-7.24, 8.43, 40.88], [-0.85, 6.29, 39.29], [-3.56, 4.87, 39.28], [-5.11, 7.72, 39.29], [-7.83, 6.29, 39.28], [-6.86, 1.31, 37.69], [-5.69, 5.58, 37.69], [-4.72, 0.58, 36.08], [-5.09, 7.71, 36.11], [-3.57, 4.84, 36.09], [-6.27, 3.43, 36.08], [-2.96, 6.98, 34.52], [-7.24, 8.42, 34.6], [-6.33, 3.39, 32.86], [-3.52, 4.84, 32.87], [-5.08, 7.8, 32.96], [-7.86, 6.35, 32.87], [-5.69, 5.81, 31.44]], "largest_force_eV_per_A": 0.019}, "notes_on_the_results": {"warnings": ["ScPtSb's bare levels, and so the dipole, are those of its partly filled plane, and may be far from a real surface's. So may the line-up, where the crystals hardly bond."]}, "run_times": ["structure search with the learned potential PET-MAD and D3 (231 atoms): 291 s on 16 vCPUs (AMD EPYC).", "r²SCAN+rVV10 potentials and edges of a bulk crystal in our DFT code, 2 runs (3 to 5 atoms): 5 to 6 s each on 16 vCPUs (AMD EPYC, Intel Xeon).", "HSE06 band edges of a bulk crystal in our DFT code, 2 runs (3 to 5 atoms): 7 to 10 s each on 16 vCPUs (AMD EPYC).", "r²SCAN+rVV10 relaxation of a slab in our DFT code, 3 runs (105 to 231 atoms): 89 to 898 s each on 16 vCPUs (AMD EPYC).", "r²SCAN+rVV10 single point of a slab in our DFT code (231 atoms): 277 s on 60 vCPUs (AMD EPYC).", "r²SCAN+rVV10 single point of a slab in our DFT code, 2 runs (105 to 126 atoms): 75 to 263 s each on 16 vCPUs (AMD EPYC)."]}